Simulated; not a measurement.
{"reaction": "Co(Me-amd)2 + CH3OH → Co(Me-amd)(CH3O) + HMe-amd", "what": "Protolysis in the gas: the CH3O of CH3OH takes the place of Me-amd on Co, and that leaves with its H.", "abbreviations": {"HMe-amd": "N,N'-dimethylacetamidine, C4H10N2", "Me-amd": "N,N'-dimethylacetamidinate, C4H9N2"}, "about": "One reaction of two uncharged molecules in the gas. The first is a precursor for atomic layer or chemical vapour deposition, a fragment of one or the product of its earlier exchanges, and the other a co-reactant, etchant, by-product or radical that it may meet. Such reactions run where doses overlap, and are only analogues of those on a surface. The reaction was listed by rule, so the same pair may react faster in another way, and its molecules may never have been made. Each is taken as a monomer, though some, such as BH3 and many of Al's, dimerise. Formulas show which atoms are joined, and no multiple bonds.", "method": {"program": "PySCF 2.15.1, in Gaussian basis sets with density fitting. Elements beyond Kr have scalar-relativistic core potentials, and lighter ones no relativity.", "search": "The learned potential OrbMol-v2 searched each molecule's shapes, conformers and spins. It sought the path from random guesses with the bonds half made, and by drawing the free molecules together, and followed each saddle down on both sides. Isomers of one complex are taken to interconvert freely.", "structures": "The lowest few forms of each molecule and the lowest path's saddles were relaxed in ωB97X-D3(BJ), in def2-TZVP with def2-SVP on C and H. So were that path's intermediates, and the reactants' complex and the deepest one where the potential binds them by over 34 kJ/mol, in one whole spin. That functional also gave the harmonic vibrations (by finite differences), the dipoles, the Mayer bond orders and the Hirshfeld charges, whose free atoms are spherical, spin-restricted Hartree–Fock ones.", "energies": "Single points on those structures in def2-TZVPD, with no counterpoise correction. ωB97M-V is the main method, and each molecule has the spin that is lowest in it. Open shells are unrestricted, and so is a singlet saddle, pair's complex or molecule with a partly filled d shell, where ωB97X-D3(BJ) finds that lower. Those states were tested for stability only in that functional, from which the others start. The d⁰ molecules of Cr, Ru and Os were tested too, unless a doubt says otherwise, but are taken as open shells only where all four functionals prefer that by 8 kJ/mol or more, since exact exchange favours it. Other singlet molecules are restricted and untested. r²SCAN has no exact exchange, and usually puts barriers too low. Spin–orbit coupling is left out, but for the levels of free O, OH and halogen atoms, which are from separate first-order PBE0 runs in our DFT code.", "thermal_terms": "Ideal gases at 1 bar, of rigid rotors with unscaled harmonic vibrations, each in one conformer. The entropy of modes under about 100 cm⁻¹ is damped by Grimme's formula. All the methods share these terms."}, "known_errors": ["Against measurements on small molecules, ωB97M-V missed three of our five marks. Its reaction enthalpies are off by 7 kJ/mol on average (8%) in 27 cases with no transition metal, which passed, and by 20 (24%) in 14 with one, which missed. Its 16 rates of abstraction are off threefold on average, which passed. Its 12 other rates are off twentyfold, and their changes between like cases by 106%, which missed. The worst are its only two of transition metals: Ti(NMe2)4 with NH3 is ten million times too slow, for no known reason, and Fe(CO)4 with H2, which changes spin, 20,000 times too fast. Its 20 activation energies are off by 7 kJ/mol (42%), which missed. In that order CCSD(T), which lacks that Ti case, is off by 6%, 16%, elevenfold, eightfold and 21%. Four more cases have no calculated rate. Nearly all the rates are of silanes and germanes, and none is of Mo, W, Ru, Rh or Ir, nor of an exchange between centres, a silylation, an addition to an oxo or a transfer of O.", "In 47 random cases with a rate, most of them small, a separate search from other random starts gave one over ten times higher in 1 (2%), by 300,000 times, and over ten times lower in 2.", "DFT refines only the potential's lowest saddle for a stage, unless that fails. "], "molecules": {"Co(Me-amd)2": {"spin": "quartet", "other_spins_over_it_kJ_mol": {"doublet": {"ωB97M-V": 30.2, "PW6B95-D3(BJ)": 22.3, "PBE0-D3(BJ)": 30.6, "r²SCAN-D4": 2.8}}, "reacting_bonds": ["Co–N 2.03 Å, order 0.54; summed over that group's 2 donor atoms, 1.08"], "charges_e": ["Co +0.37"], "dipole_D": 0.03, "symmetry_number": 4}, "CH3OH": {"spin": "singlet", "reacting_bonds": ["H–O 0.96 Å, order 0.98"], "dipole_D": 1.78, "symmetry_number": 1}, "Co(Me-amd)(CH3O)": {"spin": "quartet", "reacting_bonds": ["Co–O 1.78 Å, order 0.92"], "charges_e": ["Co +0.43"], "dipole_D": 3.84, "symmetry_number": 1}, "HMe-amd": {"spin": "singlet", "reacting_bonds": ["H–N 1.00 Å, order 0.97"], "dipole_D": 2.53, "symmetry_number": 1}}, "reaction_enthalpy_at_298_K_kJ_mol": {"ωB97M-V": 54.3, "PW6B95-D3(BJ)": 52.8, "PBE0-D3(BJ)": 53.9, "r²SCAN-D4": 44.0, "range": "10.3 kJ/mol, 20% of their mean size", "signs": "agree"}, "of_which_zero_point_kJ_mol": 3.0, "reaction_entropy_at_298_K_J_mol_K": 40.4, "ωB97M-V_reaction_free_energy_at_1_bar_kJ_mol": {"100 °C": 39.0, "200 °C": 34.5, "300 °C": 30.1, "400 °C": 25.6}, "paths": [{"whole_spin": "quartet", "tries": 264, "path": "The lowest found, which DFT didn't confirm whole, so it has no rate. A lower one may exist.", "stages": [{"no_saddle_in_DFT": "The potential has one between the reactants' complex and the products' complex. DFT converged no saddle from it.", "electronic_energy_of_the_potentials_saddle_over_the_free_reactants_kJ_mol": {"ωB97M-V": -41.6, "PW6B95-D3(BJ)": -40.1, "PBE0-D3(BJ)": -42.0, "r²SCAN-D4": -41.8, "range": "1.9 kJ/mol, 5% of their mean size", "signs": "agree"}}], "lowest_complexes_found": [{"what": "the products' complex", "enthalpy_over_the_free_reactants_at_298_K_kJ_mol": {"ωB97M-V": -75.7, "PW6B95-D3(BJ)": -71.5, "PBE0-D3(BJ)": -79.6, "r²SCAN-D4": -82.6, "range": "11.1 kJ/mol, 14% of their mean size", "signs": "agree"}, "entropy_at_298_K_J_mol_K": -150.2, "parting": ["Co–N 2.05 Å, order 0.47; summed over that group's 2 donor atoms, 0.50", "H–O 1.67 Å, order 0.12"], "forming": ["Co–O 1.88 Å, order 0.63", "H–N 1.04 Å, order 0.90"], "charge_on_the_first_reactants_atoms_e": 0.19, "spin_on_them": 2.88}]}], "run_times": ["search over shapes, conformers and spins, with the learned potential OrbMol-v2 (31 atoms): 229 s on 16 vCPUs (AMD EPYC).", "ωB97X-D3(BJ) relaxations and vibrations, and single points in four functionals, in PySCF (31 atoms): 16,410 s on 16 vCPUs (AMD EPYC).", "search over shapes, conformers and spins, with the learned potential OrbMol-v2, 3 runs (6 to 21 atoms): 12 to 133 s each on 4 vCPUs (AMD EPYC).", "ωB97X-D3(BJ) relaxations and vibrations, and single points in four functionals, in PySCF (6 atoms): 31 s on 4 vCPUs (AMD EPYC).", "ωB97X-D3(BJ) relaxations and vibrations, and single points in four functionals, in PySCF, 2 runs (16 to 21 atoms): 518 to 9,524 s each on 8 vCPUs (Intel Xeon).", "search for a reaction's path, with the learned potential OrbMol-v2, 2 runs (37 atoms): 1,804 to 4,471 s each on 16 vCPUs (AMD EPYC).", "ωB97X-D3(BJ) saddle search and vibrations, and single points in four functionals, in PySCF (37 atoms): 57,192 s on 32 vCPUs (AMD EPYC).", "ωB97X-D3(BJ) relaxation of a complex, its vibrations, and single points in four functionals, in PySCF, 2 runs (37 atoms): 13,680 to 22,961 s each on 32 vCPUs (AMD EPYC)."]}